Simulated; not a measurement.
{"series": "Adsorption of the compounds MH4 on fluorinated α-Al₂O₃(0001), with 15.3 bridging F per nm², beyond DFT", "what_changes": "the central atom M", "about": "These values are gathered from the members' own records, and the series may have further members that aren't given here. A pair of members is compared in the methods that have both. The methods disagree on it if two put it in opposite orders, each by more than any stated margin, and it's otherwise too close to tell if one is within that margin. Signs are counted likewise. A percentage is null where the mean size is within the margin. Agreement between methods doesn't show that they're right.", "quantities": [{"quantity": "adsorption energy, in eV", "methods_and_checks": ["Plane-wave PAW DFT, with one adsorbate in a periodic slab's cell. A learned potential proposed the poses, r²SCAN+rVV10 relaxed the best, and the other functionals took its lowest structure, which they relaxed again on metals and left as it was elsewhere, so another form may be lower in them. Each value is for the lowest structure found in which the adsorbate stays whole, counted from the clean slab and the free adsorbate, and is negative for binding. A member that reacted in every start, or in effect in its lowest structure, is missing. Reactions weren't searched for and no barrier was calculated, so a member with no remark on a lower product may be only metastable too. Members can also differ in their cell, as each one's coverage shows, and unlike surfaces in their slab's thickness and in how fully they're ended. The methods beyond DFT are single points on r²SCAN+rVV10's structures. The RPA takes the whole slab and PBEsol's orbitals, and rSE adds renormalised single excitations. A CCSD(T)-corrected value is RPA+rSE's on the slab, or failing that r²SCAN+rVV10's, plus CCSD(T)'s difference from it on a capped cluster."], "members": [{"member": "CH4", "note": "0.7 per nm²; no bond to the surface; in r²SCAN+rVV10 its class is unchecked against measurements; in RPA+rSE its class is unchecked against measurements", "RPA+rSE": -0.09, "RPA": -0.07, "r²SCAN+rVV10": -0.11, "rev-vdW-DF2": -0.1, "RPBE-D3": -0.13, "HSE06-D3": -0.14, "ωB97M-V": -0.12}, {"member": "SiH4", "note": "0.7 per nm²; no bond to the surface; in r²SCAN+rVV10 its class is unchecked against measurements; in RPA+rSE its class is unchecked against measurements", "RPA+rSE": -0.14, "RPA": -0.1, "r²SCAN+rVV10": -0.16, "rev-vdW-DF2": -0.16, "RPBE-D3": -0.19, "HSE06-D3": -0.23, "ωB97M-V": -0.18}], "agreement": {"margin": 0.05, "all methods": {"on_each_member's_sign": {"agree": 2, "disagree": 0}, "on_each_pair's_order": {"agree": 0, "disagree": 0, "too_close_to_tell": 1}}, "RPA against RPA+rSE": {"on_each_member's_sign": {"agree": 2, "disagree": 0}, "on_each_pair's_order": {"agree": 0, "disagree": 0, "too_close_to_tell": 1}, "mean_difference": 0.03, "mean_absolute_difference_as_percent_of_the_mean_size": 26.1, "mean_absolute_difference_in_changes_between_members_as_percent_of_their_mean_size": 40.0}, "r²SCAN+rVV10 against RPA+rSE": {"on_each_member's_sign": {"agree": 2, "disagree": 0}, "on_each_pair's_order": {"agree": 0, "disagree": 0, "too_close_to_tell": 1}, "mean_difference": -0.02, "mean_absolute_difference_as_percent_of_the_mean_size": 17.4, "mean_absolute_difference_in_changes_between_members_as_percent_of_their_mean_size": 0.0}, "rev-vdW-DF2 against RPA+rSE": {"on_each_member's_sign": {"agree": 2, "disagree": 0}, "on_each_pair's_order": {"agree": 0, "disagree": 0, "too_close_to_tell": 1}, "mean_difference": -0.015, "mean_absolute_difference_as_percent_of_the_mean_size": 13.0, "mean_absolute_difference_in_changes_between_members_as_percent_of_their_mean_size": 20.0}, "RPBE-D3 against RPA+rSE": {"on_each_member's_sign": {"agree": 2, "disagree": 0}, "on_each_pair's_order": {"agree": 0, "disagree": 0, "too_close_to_tell": 1}, "mean_difference": -0.045, "mean_absolute_difference_as_percent_of_the_mean_size": 39.1, "mean_absolute_difference_in_changes_between_members_as_percent_of_their_mean_size": 20.0}, "HSE06-D3 against RPA+rSE": {"on_each_member's_sign": {"agree": 2, "disagree": 0}, "on_each_pair's_order": {"agree": 0, "disagree": 0, "too_close_to_tell": 1}, "mean_difference": -0.07, "mean_absolute_difference_as_percent_of_the_mean_size": 60.9, "mean_absolute_difference_in_changes_between_members_as_percent_of_their_mean_size": 80.0}, "ωB97M-V against RPA+rSE": {"on_each_member's_sign": {"agree": 2, "disagree": 0}, "on_each_pair's_order": {"agree": 0, "disagree": 0, "too_close_to_tell": 1}, "mean_difference": -0.035, "mean_absolute_difference_as_percent_of_the_mean_size": 30.4, "mean_absolute_difference_in_changes_between_members_as_percent_of_their_mean_size": 20.0}}}]}